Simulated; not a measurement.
{"material": "amorphous La₅₁Si₃₄Al₉Sc₆ oxide", "family": "silicate, aluminate and oxynitride glasses", "design": {"Al": 9, "Mg": 0, "Sr": 0, "La": 51, "Y": 0, "Sc": 6, "Ta": 0, "Ti": 0, "nitrogen": 0}, "nominal_atomic_percent": {"La": 19.1, "Si": 12.73, "Al": 3.37, "Sc": 2.25, "O": 62.55}, "method": "One small cell of this glass, which a learned potential quenched from the melt. r²SCAN in the DFT code relaxed the atoms without spin, in a cell whose volume the potential had set, and HSE06 was run on the result. A gap lies between a cell's highest filled and lowest empty levels at Γ, so tail and defect states count. The formation energy is from the elements' crystals and O₂ and N₂ molecules, with no correction. The quench is many orders of magnitude faster than any real melt's, and the glass has no hydrogen or pores, so a deposited film may be denser or lighter. This composition may crystallise or unmix when it is really melted.", "check_against_measurements": "None of these values has been checked against measurements.", "atoms_in_the_cell": {"Al": 3, "La": 15, "O": 50, "Sc": 2, "Si": 10}, "shows_crystalline_order": false, "formation_energy_ev_per_atom": -3.398, "r2scan_gap_ev": 4.317, "hse06_gap_ev": 5.402, "relaxation": {"converged": true, "steps": 13, "energy_change_ev": -0.167, "largest_force_left_ev_per_angstrom": 0.05}, "structure_from_the_learned_potential": {"cubic_cell_side_angstrom": 10.538, "positions_angstrom": {"Al": [[3.461, 2.697, 5.193], [6.954, 1.381, 7.947], [9.528, 0.114, 9.373]], "La": [[9.025, 3.697, 9.522], [1.75, 5.531, 7.87], [4.712, 6.832, 10.202], [9.511, 9.763, 3.536], [5.957, 4.664, 7.251], [5.339, 8.938, 7.123], [2.548, 10.474, 4.007], [5.913, 8.327, 3.166], [10.402, 1.687, 6.579], [8.891, 3.121, 2.937], [8.828, 6.19, 5.112], [2.935, 4.218, 1.985], [8.516, 7.181, 8.635], [5.542, 1.326, 2.309], [2.032, 9.359, 9.781]], "O": [[0.745, 3.378, 8.548], [0.169, 10.191, 8.18], [3.439, 6.127, 6.368], [3.497, 2.162, 3.515], [6.845, 2.276, 6.369], [2.033, 2.096, 0.835], [6.587, 7.949, 0.696], [9.162, 8.04, 1.396], [2.275, 8.463, 5.727], [6.568, 2.825, 8.937], [4.671, 3.921, 5.212], [4.947, 5.205, 2.829], [0.737, 6.524, 1.823], [3.921, 8.553, 8.897], [0.067, 0.358, 0.216], [0.46, 10.385, 5.386], [7.563, 10.113, 1.866], [9.355, 7.848, 6.619], [10.08, 2.859, 0.915], [1.032, 7.625, 8.462], [1.078, 4.16, 3.305], [8.336, 5.108, 7.664], [6.241, 7.086, 8.063], [6.656, 5.419, 4.966], [2.718, 0.94, 8.718], [7.971, 8.124, 4.07], [2.932, 7.707, 1.108], [8.338, 9.448, 9.864], [9.834, 3.63, 5.124], [4.315, 9.954, 2.561], [6.11, 0.269, 4.453], [7.274, 2.935, 0.856], [7.34, 10.451, 6.794], [8.602, 1.159, 4.708], [8.699, 1.428, 8.564], [5.281, 0.674, 8.147], [8.955, 5.572, 2.639], [4.642, 2.811, 0.438], [6.569, 3.17, 3.517], [1.825, 3.212, 5.673], [9.429, 5.864, 10.519], [3.914, 3.064, 7.905], [6.067, 4.97, 10.018], [2.833, 4.886, 10.041], [2.685, 6.838, 3.654], [1.21, 8.922, 2.801], [0.754, 5.69, 5.606], [0.31, 1.148, 2.742], [3.566, 1.163, 6.136], [4.634, 8.007, 5.021]], "Sc": [[0.541, 8.789, 6.775], [2.526, 2.918, 9.548]], "Si": [[3.905, 1.434, 7.726], [0.81, 4.245, 4.875], [3.195, 7.225, 5.207], [7.871, 8.93, 0.81], [1.91, 7.541, 2.354], [6.057, 3.393, 10.408], [7.172, 0.923, 5.464], [0.529, 1.6, 1.201], [9.671, 6.441, 1.479], [5.713, 4.452, 4.043]]}}, "structure_relaxed_by_dft": {"cubic_cell_side_angstrom": 10.538, "positions_angstrom": {"Al": [[3.455, 2.604, 5.166], [6.933, 1.384, 7.949], [9.524, 0.186, 9.359]], "La": [[8.992, 3.738, 9.485], [1.739, 5.663, 7.89], [4.756, 6.839, 10.215], [9.583, 9.781, 3.521], [5.89, 4.648, 7.242], [5.288, 8.944, 7.128], [2.842, 10.242, 4.113], [5.996, 8.146, 3.191], [10.36, 1.678, 6.496], [8.856, 3.159, 2.868], [8.847, 6.143, 5.177], [2.998, 4.217, 1.921], [8.447, 7.208, 8.666], [5.576, 1.246, 2.3], [2.008, 9.378, 9.858]], "O": [[0.717, 3.438, 8.494], [0.159, 10.289, 8.16], [3.564, 6.128, 6.376], [3.532, 1.977, 3.523], [6.825, 2.254, 6.366], [2.01, 2.15, 0.828], [6.66, 7.948, 0.663], [9.196, 8.079, 1.407], [2.154, 8.306, 5.837], [6.538, 2.843, 8.922], [4.633, 3.873, 5.161], [4.968, 5.26, 2.831], [0.732, 6.548, 1.823], [3.848, 8.522, 8.906], [0.059, 0.471, 0.18], [0.496, 10.371, 5.382], [7.586, 10.109, 1.9], [9.375, 7.813, 6.668], [10.115, 3.024, 0.852], [0.955, 7.711, 8.581], [1.223, 4.189, 3.299], [8.284, 5.174, 7.596], [6.168, 7.095, 8.086], [6.611, 5.435, 4.965], [2.72, 0.935, 8.757], [8.02, 8.127, 4.131], [2.984, 7.574, 1.126], [8.359, 9.502, 9.876], [9.859, 3.626, 5.028], [4.422, 9.823, 2.506], [6.016, 0.234, 4.522], [7.334, 2.928, 0.812], [7.311, 10.429, 6.827], [8.546, 1.104, 4.702], [8.672, 1.472, 8.55], [5.279, 0.656, 8.213], [8.958, 5.611, 2.636], [4.698, 2.825, 0.515], [6.545, 3.174, 3.481], [1.816, 3.12, 5.64], [9.424, 5.903, 10.5], [3.895, 3.05, 7.921], [6.092, 4.966, 10.017], [2.852, 4.885, 9.958], [2.661, 6.82, 3.686], [1.326, 8.957, 2.745], [0.786, 5.622, 5.636], [0.093, 1.289, 2.677], [3.613, 1.106, 6.184], [4.482, 8.176, 4.981]], "Sc": [[0.486, 8.831, 6.834], [2.42, 2.942, 9.483]], "Si": [[3.913, 1.426, 7.774], [0.856, 4.205, 4.849], [3.168, 7.198, 5.235], [7.906, 8.963, 0.816], [1.936, 7.513, 2.355], [6.08, 3.392, 10.42], [7.13, 0.878, 5.482], [0.483, 1.718, 1.171], [9.673, 6.46, 1.464], [5.698, 4.445, 4.031]]}}, "run_times": ["a learned potential's quench at 7 K/ps in LAMMPS, 4 melts to a run, 4 runs (398 to 403 atoms): 2,871 to 3,697 s each on 4 vCPUs (AMD EPYC).", "a learned potential's quench of 6 small cells in LAMMPS (80 atoms): 214 s on 4 vCPUs (AMD EPYC).", "r²SCAN relaxation, 6 runs (80 to 83 atoms): 32 to 188 s each on 16 vCPUs (AMD EPYC, Intel Xeon).", "r²SCAN single point, 6 runs (80 to 83 atoms): 8 to 21 s each on 16 vCPUs (AMD EPYC, Intel Xeon).", "HSE06 single point, 6 runs (80 to 83 atoms): 17 to 57 s each on 16 vCPUs (AMD EPYC, Intel Xeon)."]}